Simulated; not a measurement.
{"formula": "Fr2KScBr6", "space_group": "Fm-3m", "property": "Bader charges", "method": {"name": "r²SCAN+rVV10, with Bader's analysis of the density", "program": "our DFT code", "known_error": "In our tests on over 100 crystals, our DFT code's and VASP's mean charges of an element differed by 0.01 e in the median, and by about 0.3 e at most, in perchlorates, where our DFT code's match a calculation with all the electrons."}, "notes": ["A Bader charge is not an oxidation state: in a salt it's usually smaller, and in an alloy it also counts how the atoms share the space.", "Our own script averages the atoms' charges, and gives any maximum of the density on a bond between two like atoms of a non-metal or metalloid to those atoms.", "The values leave out spin–orbit coupling.", "The remaining notes are on the crystal's structure and ground state.", "Nearly all the compounds of Fr from which the hull is built are copies of like elements' compounds, so a missing competing phase is likelier than usual.", "The gap of a halide in r²SCAN+rVV10 is typically 25 to 35% too narrow, by our tests."], "structure": {"cell": {"a": 11.41}, "sites": [["Fr", "8c", 0.25, 0.25, 0.25], ["K", "4a", 0, 0, 0], ["Sc", "4b", 0.5, 0.5, 0.5], ["Br", "24e", 0.269, 0, 0]], "relaxed_in": "r²SCAN+rVV10", "starting_structure": "a guess, made by putting other elements into another crystal's structure, with its cell estimated from like compounds, by learned potentials and a fit to DFT's volumes"}, "values": {"mean_charges_e": {"Fr": 0.88, "K": 0.82, "Sc": 1.94, "Br": -0.75}, "mean_basin_volumes_Å3": {"Fr": 46.4, "K": 19.3, "Sc": 10.2, "Br": 41.3}}, "ground_state": {"method": "r²SCAN+rVV10", "program": "our DFT code", "energy_above_hull_meV_per_atom": 4, "magnetic_order": "none"}, "run_times": {"this_property": ["Our DFT code, r²SCAN+rVV10 single point with Bader charges (10 atoms, 5×5×5 k-mesh): 14 s on 4 vCPUs (AMD EPYC)."]}}